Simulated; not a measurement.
{"title": "N dissolved in fcc Co, between its sites and at its vacancies", "series": ["Light impurities in fcc Co, at vacancies", "Light impurities in fcc Co, between the sites", "N in elemental metals, at vacancies", "N in elemental metals, between the sites"], "method": "Plane-wave PAW DFT in VASP 6.6.1, in a neutral periodic cell of the ideal crystal, of fixed size, with no spin–orbit coupling. The crystal is treated as wholly ferromagnetic, even above its Curie point, and RPBE leads since r²SCAN overstates such metals' magnetism. No other magnetic order was tried. The learned potentials PET-OMat-S 1.0 and PET-MAD-S 1.6 proposed structures and shaped the optimiser's steps, and give none of the values. RPBE relaxed them with quicker settings: a coarse 2×2×2 k-mesh, a smearing of 0.2 eV, a cutoff of 400 eV, and softer PAW datasets, some with fewer semicore shells. Those also gave the guest's force constants, by central differences with the host held still. Its final energies are single points at 500 eV, with the recommended or harder datasets, on a 6×6×6 mesh in the coarse mesh's density (Harris's energy), extrapolated from a smearing of 0.1 eV to none. For those each structure was given any symmetry that it had within 0.1 Å, and stretched to those datasets' lattice, which was relaxed at 800 eV. r²SCAN and PBEsol gave single points at those structures on the coarse mesh, stretched to each one's own lattice, and take RPBE's correction for the mesh and its force constants. Each relaxed its own gases and elements.", "search": "Each potential relaxed the guest from starts all over the crystal and within 2.8 Å of each vacancy, and shook the lowest forms. RPBE screened the unlike low ones by single points, and relaxed the likeliest. A lower form can be missed, and the guest meets no other defect or guest. Twenty random cases were searched again, harder and from another seed but with the same potentials. They gave no lower interstitial, and one trap that was 0.04 eV lower. ", "definitions": "A solution energy is that of putting one guest atom in the crystal, in the lowest form found, and is positive where that costs energy. It's static unless it has the zero-point energies, of the guest and the gas alone. At a vacancy the guest may take the empty site or lie beside it, and the removed atom joins the host. A binding energy is that gained when an interstitial guest meets a vacancy that is already there. A solubility is the guests per host atom in equilibrium with 1 bar of each named gas, for an ideal gas and guests that don't meet. Above about −2 it only says how far the guest's activity must fall for the solution to be dilute, and any compound that the guest forms with the host would cap it. Values at a temperature count the guest's own harmonic vibrations and its equivalent places, but not the host's vibrations, expansion, melting or changes of phase, which can be worth a decade or two. A relaxation volume is the defect's swelling of the crystal at a fixed shape: the rise in the cell's pressure times its volume, over the bulk modulus for an even scaling of the perfect crystal. A free crystal's can differ much where the crystal is anisotropic or its atoms shift under pressure, and a small one even in sign. The strain energy is roughly what the even swelling would release, and hasn't been taken off.", "known_errors": "The main method was set against measurements of B, C, N or O in metals, few of which are the metals of chips: 4 heats of solution were off by 35% on average (0.32 eV, at worst 0.76, and 1 too high), and their changes between hosts by 29%, with the right sign in 3 of the 3 large ones; 3 heats of solution under −2 eV were off by 3% on average (0.18 eV, at worst 0.25, and 2 too high), and their changes between hosts by 15%, with the right sign in 2 of the 2 large ones; 3 solubilities were off by 1.6 decades on average (at worst 1.6, and 1 too high). That missed our marks for the heats of solution. Any other quantity here is unchecked. In tests, a still finer mesh moved solution and binding energies by up to 0.07 eV (6%) in eight cases, harder datasets at 600 eV by up to 0.04 eV (1%) in six, and a self-consistent density moved five solution energies by up to 0.03 eV (1%). Seventeen metals' vacancies were within 3% of a second program's. The fine mesh's own correction can be 0.6 eV (20 to 60%), so the other methods, which borrow it, aren't wholly independent. The cell's size wasn't tested. Relaxation volumes come from the coarse mesh, and were up to 12% off for five interstitials, and probably about 20% for copper's vacancy, though one doubtful test gave 50%.", "host": {"name": "fcc Co", "structure": "face-centred cubic", "space_group": "Fm-3m (225)", "RPBE lattice constants, Å": [3.554, 3.554, 3.554], "RPBE bulk modulus, under a uniform stretch with no relaxation, GPa": 189, "supercell": "108 sites, about 10 Å or more from their images", "moment, μB per atom": {"RPBE": 1.71, "r²SCAN": 1.88, "PBEsol": 1.6}}, "forms": {"as an interstitial": {"solution energy, eV": {"from N₂ gas": {"static": {"RPBE": 0.71, "r²SCAN": 1.12, "PBEsol": -0.29}, "with zero-point energies": {"RPBE": 0.74, "r²SCAN": 1.14, "PBEsol": -0.27}}, "from NH₃, leaving H₂": {"static": {"RPBE": 1.53, "r²SCAN": 2.11, "PBEsol": 0.94}, "with zero-point energies": {"RPBE": 1.13, "r²SCAN": 1.69, "PBEsol": 0.52}}}, "agreement": "RPBE, r²SCAN and PBEsol put the static solution energy from N₂ gas from -0.29 to 1.12 eV, a spread of 199% of RPBE's value, and differ on its sign.", "log₁₀ of the solubility in this form": {"under N₂": {"100 °C": {"RPBE": -14.2, "r²SCAN": -19.6, "PBEsol": -0.6}, "400 °C": {"RPBE": -9.9, "r²SCAN": -12.9, "PBEsol": -2.3}, "800 °C": {"RPBE": -7.8, "r²SCAN": -9.7, "PBEsol": -3.1}}, "under NH₃ and H₂": {"100 °C": {"RPBE": -15.3, "r²SCAN": -22.8, "PBEsol": -7.1}, "400 °C": {"RPBE": -7.9, "r²SCAN": -12.1, "PBEsol": -3.4}, "800 °C": {"RPBE": -4.3, "r²SCAN": -6.9, "PBEsol": -1.5}}}, "RPBE's lowest form": {"form": "The guest lies 1.78 Å from the nearest site, which is one of Co.", "guest's nearest atoms' distances, Å": {"Co": [1.87, 1.87, 1.87, 1.87, 1.87, 1.87]}, "guest's Bader charge, e": -1.12, "guest's Bader volume, Å³": 7.4, "guest's moment, μB": -0.06, "change in the cell's moment, μB": -3.3, "quanta of the guest's vibrations, meV": [64, 64, 64], "relaxation volume, Å³": 4.8, "strain energy of the fixed cell, eV": 0.01, "atoms around the guest (x y z from it, Å)": "Co 0.00 0.00 -1.87; Co 0.00 0.00 1.87; Co -1.87 0.00 0.00; Co 1.87 0.00 0.00; Co 0.00 -1.87 0.00; Co 0.00 1.87 0.00; Co -1.81 -1.81 -1.81; Co -1.81 1.81 -1.81; Co 1.81 -1.81 -1.81; Co 1.81 1.81 -1.81; Co -1.81 -1.81 1.81; Co -1.81 1.81 1.81; Co 1.81 -1.81 1.81; Co 1.81 1.81 1.81"}}, "at a vacancy": {"lone vacancy's formation energy, eV": {"RPBE": 1.7, "r²SCAN": 1.73, "PBEsol": 2.01}, "solution energy, with the making of the vacancy, eV": {"from N₂ gas": {"static": {"RPBE": 2.0, "r²SCAN": 2.23, "PBEsol": 1.3}, "with zero-point energies": {"RPBE": 2.02, "r²SCAN": 2.25, "PBEsol": 1.33}}, "from NH₃, leaving H₂": {"static": {"RPBE": 2.82, "r²SCAN": 3.22, "PBEsol": 2.53}, "with zero-point energies": {"RPBE": 2.41, "r²SCAN": 2.8, "PBEsol": 2.12}}}, "binding energy, eV": {"static": {"RPBE": 0.42, "r²SCAN": 0.62, "PBEsol": 0.42}, "with zero-point energies": {"RPBE": 0.42, "r²SCAN": 0.62, "PBEsol": 0.42}}, "agreement": "RPBE, r²SCAN and PBEsol put the static binding energy from 0.42 to 0.62 eV, a spread of 48% of RPBE's value.", "log₁₀ of the vacancies per host atom that would trap half of the guests": {"100 °C": {"RPBE": -6.5, "r²SCAN": -9.1, "PBEsol": -6.4}, "400 °C": {"RPBE": -3.9, "r²SCAN": -5.4, "PBEsol": -3.9}, "800 °C": {"RPBE": -2.8, "r²SCAN": -3.7, "PBEsol": -2.7}}, "log₁₀ of the solubility in this form, with vacancies in equilibrium": {"under N₂": {"100 °C": {"RPBE": -30.7, "r²SCAN": -33.9, "PBEsol": -21.4}, "400 °C": {"RPBE": -18.7, "r²SCAN": -20.4, "PBEsol": -13.5}, "800 °C": {"RPBE": -13.0, "r²SCAN": -14.1, "PBEsol": -9.8}}, "under NH₃ and H₂": {"100 °C": {"RPBE": -31.8, "r²SCAN": -37.1, "PBEsol": -27.9}, "400 °C": {"RPBE": -16.7, "r²SCAN": -19.7, "PBEsol": -14.6}, "800 °C": {"RPBE": -9.5, "r²SCAN": -11.4, "PBEsol": -8.2}}}, "in RPBE": {"form": "The guest lies 1.76 Å from the nearest site, which is one of Co. Site with no atom of its own within 0.7 Å: Co (1.8 Å from the guest).", "guest's nearest atoms' distances, Å": {"Co": [1.84, 1.84, 1.84, 1.84, 1.85]}, "guest's Bader charge, e": -1.03, "guest's Bader volume, Å³": 8.7, "guest's moment, μB": -0.06, "change in the cell's moment, μB": -4.3, "quanta of the guest's vibrations, meV": [54, 70, 70], "relaxation volume, Å³": 0.9, "strain energy of the fixed cell, eV": 0.0, "atoms around the guest (x y z from it, Å)": "Co -1.84 0.01 0.00; Co 1.84 0.01 0.00; Co 0.00 0.01 -1.84; Co 0.00 0.01 1.84; Co 0.00 -1.85 0.00; Co -1.80 1.79 -1.80; Co 1.80 1.79 -1.80; Co -1.80 1.79 1.80; Co 1.80 1.79 1.80; Co -1.81 -1.82 -1.81; Co 1.81 -1.82 -1.81; Co -1.81 -1.82 1.81; Co 1.81 -1.82 1.81"}}}, "run_times": ["a perfect crystal, relaxed in r²SCAN in VASP, 2 runs (1 to 2 atoms): 142 to 189 s each on 32 vCPUs (AMD EPYC, Intel Xeon).", "a perfect crystal, relaxed in PBEsol in VASP, 2 runs (1 to 2 atoms): 55 to 140 s each on 32 vCPUs (AMD EPYC).", "a perfect crystal, relaxed in RPBE in VASP, 3 runs (1 to 2 atoms): 42 to 172 s each on 32 vCPUs (AMD EPYC).", "a reference gas, relaxed in r²SCAN in VASP, with its vibrations, 3 runs (2 to 4 atoms): 197 to 542 s each on 16 vCPUs (AMD EPYC).", "a reference gas, relaxed in PBEsol in VASP, with its vibrations, 3 runs (2 to 4 atoms): 131 to 211 s each on 16 vCPUs (AMD EPYC).", "a reference gas, relaxed in RPBE in VASP, with its vibrations, 3 runs (2 to 4 atoms): 90 to 210 s each on 16 vCPUs (AMD EPYC).", "single points in RPBE in VASP, with Bader charges by critic2, and RPBE's levels on the fine mesh, 5 runs (107 to 109 atoms): 2,041 to 3,926 s each on 32 vCPUs (AMD EPYC, Intel Xeon).", "a r²SCAN single point in VASP, on the coarse mesh, 5 runs (107 to 109 atoms): 3,729 to 5,373 s each on 16 vCPUs (AMD EPYC, Intel Xeon).", "a PBEsol single point in VASP, on the coarse mesh, 5 runs (107 to 109 atoms): 1,685 to 3,745 s each on 16 vCPUs (AMD EPYC, Intel Xeon).", "a search for forms and paths with the learned potential PET-OMat-S 1.0, which only proposes structures (109 atoms): 396 s on 8 vCPUs (AMD EPYC).", "a search for forms and paths with the learned potential PET-MAD-S 1.6, which only proposes structures (109 atoms): 1,428 s on 8 vCPUs (AMD EPYC).", "the choice of the next runs, with any further paths from the learned potential PET-OMat-S 1.0, 3 runs: 2 to 4 s each on 4 vCPUs (AMD EPYC, Intel Xeon).", "a RPBE single point in VASP, to screen a proposed structure, 7 runs (108 to 109 atoms): 834 to 1,481 s each on 16 vCPUs (AMD EPYC, Intel Xeon).", "a RPBE relaxation in VASP, with the guest's force constants, 2 runs (108 to 109 atoms): 2,149 to 2,200 s each on 32 vCPUs (AMD EPYC).", "a RPBE search for a saddle in VASP, with the guest's force constants and a descent to its ends (109 atoms): 6,038 s on 32 vCPUs (AMD EPYC).", "a search for single sites' forms with the learned potential PET-MAD-S 1.6, which only proposes structures (107 atoms): 238 s on 4 vCPUs (AMD EPYC).", "a search for single sites' forms with the learned potential PET-OMat-S 1.0, which only proposes structures (107 atoms): 130 s on 4 vCPUs (AMD EPYC).", "a RPBE relaxation in VASP (107 atoms): 1,380 s on 32 vCPUs (AMD EPYC).", "a search for the guest's forms at a vacancy with the learned potential PET-OMat-S 1.0, which only proposes structures (108 atoms): 106 s on 8 vCPUs (Intel Xeon).", "a search for the guest's forms at a vacancy with the learned potential PET-MAD-S 1.6, which only proposes structures (108 atoms): 275 s on 8 vCPUs (AMD EPYC)."]}